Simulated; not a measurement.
{"series": "Ordered monolayers: R = octyl; bare tetragonal SrTiO₃(001), SrO-ended; 3.30 molecules per nm²", "what_changes": "the head", "about": "These values are gathered from the members' own records, and the series may have further members that aren't given here. A pair of members is compared in the methods that have both. The methods disagree on it if two put it in opposite orders, each by more than any stated margin, and it's otherwise too close to tell if one is within that margin. Signs are counted likewise. A percentage is null where the mean size is within the margin. Agreement between methods doesn't show that they're right.", "quantities": [{"quantity": "the energy of the equation, per molecule, in eV", "methods_and_checks": ["Plane-wave PAW DFT in VASP 6.6.1, at 0 K with no vibrations. rev-vdW-DF2 relaxed the structures, and r²SCAN+rVV10, optB88-vdW and BEEF-vdW are single points on those. This slab is thin: with four more planes, one layer's change of work function grew by 0.29 eV (12%), and the energy moved by at most 0.05 eV (4%). These calculations missed our marks against measured monolayers, as their changes of work function are off by 69 to 87%, mostly too negative, and their energies are unchecked. A second, harder search of 55 random layers found a packing over 0.1 eV lower for 3 of them, by up to 0.3 eV (16%). It moved their changes of work function, which depend strongly on the packing, by about 0.14 eV (12%) on average, and by up to 1.6 eV."], "members": [{"member": "R–COOH → RCOO* + H*", "rev-vdW-DF2": -2.8, "r²SCAN+rVV10": -3.03, "optB88-vdW": -3.24, "BEEF-vdW": -2.54}, {"member": "R–NH₂ → RNH₂*", "rev-vdW-DF2": -1.3, "r²SCAN+rVV10": -1.39, "optB88-vdW": -1.61, "BEEF-vdW": -0.99}, {"member": "R–OH → RO* + H*", "rev-vdW-DF2": -1.85, "r²SCAN+rVV10": -1.98, "optB88-vdW": -2.18, "BEEF-vdW": -1.6}, {"member": "R–PO(OH)₂ → RPO₃H* + H*", "note": "Protons moved as it relaxed. In each cell the molecules have given 2 to the face, where by the equation they give 1. The values are of the relaxed structure. One of the face's Sr has moved by 2.2 Å under the layer, and the values include that change of the face.", "rev-vdW-DF2": -3.66, "r²SCAN+rVV10": -3.89, "optB88-vdW": -4.14, "BEEF-vdW": -3.49}, {"member": "R–SH → RS* + H*", "rev-vdW-DF2": -1.88, "r²SCAN+rVV10": -2.03, "optB88-vdW": -2.19, "BEEF-vdW": -1.66}, {"member": "R–SO₃H → RSO₃* + H*", "rev-vdW-DF2": -3.37, "r²SCAN+rVV10": -3.62, "optB88-vdW": -3.81, "BEEF-vdW": -3.27}], "agreement": {"margin": 0.1, "all methods": {"on_each_member's_sign": {"agree": 6, "disagree": 0}, "on_each_pair's_order": {"agree": 14, "disagree": 0, "too_close_to_tell": 1}}, "r²SCAN+rVV10 against rev-vdW-DF2": {"on_each_member's_sign": {"agree": 6, "disagree": 0}, "on_each_pair's_order": {"agree": 14, "disagree": 0, "too_close_to_tell": 1}, "mean_difference": -0.18, "mean_absolute_difference_as_percent_of_the_mean_size": 7.3, "mean_absolute_difference_in_changes_between_members_as_percent_of_their_mean_size": 6.8}, "optB88-vdW against rev-vdW-DF2": {"on_each_member's_sign": {"agree": 6, "disagree": 0}, "on_each_pair's_order": {"agree": 14, "disagree": 0, "too_close_to_tell": 1}, "mean_difference": -0.385, "mean_absolute_difference_as_percent_of_the_mean_size": 15.5, "mean_absolute_difference_in_changes_between_members_as_percent_of_their_mean_size": 7.8}, "BEEF-vdW against rev-vdW-DF2": {"on_each_member's_sign": {"agree": 6, "disagree": 0}, "on_each_pair's_order": {"agree": 14, "disagree": 0, "too_close_to_tell": 1}, "mean_difference": 0.218, "mean_absolute_difference_as_percent_of_the_mean_size": 8.8, "mean_absolute_difference_in_changes_between_members_as_percent_of_their_mean_size": 7.8}}}, {"quantity": "the change of work function, in eV", "methods_and_checks": ["Plane-wave PAW DFT in VASP 6.6.1, at 0 K with no vibrations. rev-vdW-DF2 relaxed the structures, and r²SCAN+rVV10, optB88-vdW and BEEF-vdW are single points on those. This slab is thin: with four more planes, one layer's change of work function grew by 0.29 eV (12%), and the energy moved by at most 0.05 eV (4%). These calculations missed our marks against measured monolayers, as their changes of work function are off by 69 to 87%, mostly too negative, and their energies are unchecked. A second, harder search of 55 random layers found a packing over 0.1 eV lower for 3 of them, by up to 0.3 eV (16%). It moved their changes of work function, which depend strongly on the packing, by about 0.14 eV (12%) on average, and by up to 1.6 eV."], "members": [{"member": "R–COOH → RCOO* + H*", "rev-vdW-DF2": 1.48, "r²SCAN+rVV10": 1.63, "optB88-vdW": 1.51, "BEEF-vdW": 1.59}, {"member": "R–NH₂ → RNH₂*", "rev-vdW-DF2": 0.21, "r²SCAN+rVV10": 0.29, "optB88-vdW": 0.21, "BEEF-vdW": 0.2}, {"member": "R–OH → RO* + H*", "rev-vdW-DF2": 1.33, "r²SCAN+rVV10": 1.51, "optB88-vdW": 1.36, "BEEF-vdW": 1.43}, {"member": "R–PO(OH)₂ → RPO₃H* + H*", "note": "Protons moved as it relaxed. In each cell the molecules have given 2 to the face, where by the equation they give 1. The values are of the relaxed structure. One of the face's Sr has moved by 2.2 Å under the layer, and the values include that change of the face.", "rev-vdW-DF2": 1.52, "r²SCAN+rVV10": 1.68, "optB88-vdW": 1.55, "BEEF-vdW": 1.68}, {"member": "R–SH → RS* + H*", "rev-vdW-DF2": 2.4, "r²SCAN+rVV10": 2.59, "optB88-vdW": 2.45, "BEEF-vdW": 2.53}, {"member": "R–SO₃H → RSO₃* + H*", "rev-vdW-DF2": 1.38, "r²SCAN+rVV10": 1.55, "optB88-vdW": 1.4, "BEEF-vdW": 1.49}], "agreement": {"margin": 0.3, "all methods": {"on_each_member's_sign": {"agree": 5, "disagree": 0, "too_close_to_tell": 1}, "on_each_pair's_order": {"agree": 9, "disagree": 0, "too_close_to_tell": 6}}, "r²SCAN+rVV10 against rev-vdW-DF2": {"on_each_member's_sign": {"agree": 5, "disagree": 0, "too_close_to_tell": 1}, "on_each_pair's_order": {"agree": 9, "disagree": 0, "too_close_to_tell": 6}, "mean_difference": 0.155, "mean_absolute_difference_as_percent_of_the_mean_size": 11.2, "mean_absolute_difference_in_changes_between_members_as_percent_of_their_mean_size": 5.6}, "optB88-vdW against rev-vdW-DF2": {"on_each_member's_sign": {"agree": 5, "disagree": 0, "too_close_to_tell": 1}, "on_each_pair's_order": {"agree": 9, "disagree": 0, "too_close_to_tell": 6}, "mean_difference": 0.0267, "mean_absolute_difference_as_percent_of_the_mean_size": 1.9, "mean_absolute_difference_in_changes_between_members_as_percent_of_their_mean_size": 2.4}, "BEEF-vdW against rev-vdW-DF2": {"on_each_member's_sign": {"agree": 5, "disagree": 0, "too_close_to_tell": 1}, "on_each_pair's_order": {"agree": 9, "disagree": 0, "too_close_to_tell": 6}, "mean_difference": 0.1, "mean_absolute_difference_as_percent_of_the_mean_size": 7.5, "mean_absolute_difference_in_changes_between_members_as_percent_of_their_mean_size": 8.1}}}]}